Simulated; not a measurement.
{"formula": "KCmNb6Cl18", "space_group": "R3", "property": "Bader charges", "method": {"name": "r²SCAN+rVV10, with Bader's analysis of the density", "program": "our DFT code", "known_error": "In our tests on over 100 crystals, our DFT code's and VASP's mean charges of an element differed by 0.01 e in the median, and by about 0.3 e at most, in perchlorates, where our DFT code's match a calculation with all the electrons."}, "notes": ["Sites are numbered by element in the order of the structure's list, and are given only where an element's atoms differ by 0.05 e or more.", "A Bader charge is not an oxidation state: in a salt it's usually smaller, and in an alloy it also counts how the atoms share the space.", "Our own script averages the atoms' charges, and gives any maximum of the density on a bond between two like atoms of a non-metal or metalloid to those atoms.", "The values leave out spin–orbit coupling.", "The remaining notes are on the crystal's structure and ground state.", "Nearly all the compounds of Cm from which the hull is built are copies of like elements' compounds, so a missing competing phase is likelier than usual.", "The gap of a halide in r²SCAN+rVV10 is typically 25 to 35% too narrow, by our tests.", "r²SCAN+rVV10 can choose the wrong magnetic order, or give one to a crystal that really has none."], "caution": "The crystal's structure or ground state is in some doubt; see the notes after the results.", "structure": {"cell": {"a": 9.261, "c": 25.539}, "sites": [["K", "3a", 0, 0, 0.0003], ["Cm", "3a", 0, 0, 0.2775], ["Nb", "9b", 0.0364, 0.1967, 0.8253], ["Nb", "9b", 0.1742, 0.7044, 0.3993], ["Cl", "9b", 0.0371, 0.2562, 0.2183], ["Cl", "9b", 0.0441, 0.2321, 0.6688], ["Cl", "9b", 0.0593, 0.2456, 0.446], ["Cl", "9b", 0.1157, 0.7078, 0.0063], ["Cl", "9b", 0.147, 0.725, 0.7784], ["Cl", "9b", 0.145, 0.7101, 0.5558]], "relaxed_in": "r²SCAN+rVV10", "starting_structure": "a guess, made by putting other elements into another crystal's structure, with its cell estimated from like compounds, by learned potentials and a fit to DFT's volumes"}, "values": {"mean_charges_e": {"K": 0.9, "Cm": 2.07, "Nb": 1.39, "Cl": -0.63}, "charges_of_unlike_sites_e": {"Cl1": -0.67, "Cl2": -0.61, "Cl3": -0.57, "Cl4": -0.7, "Cl5": -0.6, "Cl6": -0.61}, "mean_basin_volumes_Å3": {"K": 22.3, "Cm": 19.2, "Nb": 13.7, "Cl": 27.3}}, "ground_state": {"method": "r²SCAN+rVV10", "program": "our DFT code", "energy_above_hull_meV_per_atom": 0, "magnetic_order": "ferromagnetic", "kind_of_order_is_decided_in_this_method": false}, "notes_on_the_results": {"notes": ["The basins leave out 3% of the cell, where the density is under 0.001 electrons per bohr³.", "The remaining notes are on the crystal's structure and ground state.", "The magnetic order is undecided, since the lowest states are too close to rank with confidence. The spins lie 9.3 Å or more apart and hardly couple, so they would be paramagnetic at all but the lowest temperatures."]}, "run_times": {"this_property": ["Our DFT code, r²SCAN+rVV10 single point with Bader charges (26 atoms, 4×4×4 k-mesh, spin-polarised): 1.7 min on 16 vCPUs (Intel Xeon)."]}}